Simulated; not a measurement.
{"subject": "Segregation of Ni to the (10-13)[1-210] symmetric tilt boundary of Ru (hcp)", "series": ["Guests at the (10-13)[1-210] symmetric tilt boundary of Ru (hcp), in which the guest changes", "Ni at the grain boundaries of Ru (hcp), in which the boundary changes", "Ni at the (10-13)[1-210] symmetric tilt boundary of hcp metals, in which the host changes"], "method": "Plane-wave PAW r²SCAN, at a cutoff of 480 eV, with no spin–orbit coupling, zero-point energy or entropy. The periodic cell has 132 sites and one guest for every 0.67 nm² of the boundary, 8.1 Å from its images. Its size is fixed, and its second boundary, whose atoms are held, is 13.5 Å away. The learned potential PET-MAD proposed forms at the boundary from 22 starts. r²SCAN relaxed 7 of those forms, mostly the likeliest to be lowest. The perfect crystal, in a cell of 96 sites, was searched likewise. The starts had the guest both on sites and in holes, and an atom that it replaces goes to the perfect crystal. A guest beside a vacancy wasn't tried, and a large one may lie lower there. Relaxations ran to 0.015 eV/Å, looser than the program's default, on 6 k-points with a Gaussian smearing of 0.25 eV. Each energy is a single point on 30 k-points, at a smearing of 0.15 eV, with a search for lower electronic states, extrapolated to no smearing. In those the program solves a few k-points and interpolates to the rest, which isn't its default, and the search's trials take a coarser mesh. The other cells' meshes are about as dense. The other methods are such single points on r²SCAN's lowest structures, scaled to their own volume of Ru: PBEsol (360 eV, lengths × 0.9954) and RPBE (360 eV, lengths × 1.0116). Neighbours are an element's atoms up to 1.25 times as far as its nearest. A segregation energy is a form's energy less that of the guest's lowest form in the perfect crystal, so a negative one means that the boundary binds it. Whether the guest would dissolve or precipitate isn't tested.", "known_errors": "In our tests on 14 cases in metals, twice the area moved the lowest segregation energy by 0.04 eV on average (6% of the mean size, and at most 0.20 eV), and the change in the work of separation by 0.05 eV on average (5% of the mean size, and at most 0.39 eV). Harder searches on other potentials found a form over 0.05 eV lower, in the bulk or at the boundary, in none of 40 random cases, and on the faces in 1 of 40.", "lab_check": "This sort missed its lab check, of segregation energies in metals. Differences between guests' enthalpies in one metal were off by 0.43 eV, or 139% of their measured size. The median of three of our higher-energy boundaries stood for a polycrystal. Ours is the lowest site's energy at 0 K, while a measurement is made hot, and averages over many sites.", "clean_boundary": {"method": "r²SCAN", "crystal": "hcp", "disorientation_deg": 62.47, "energy_J_m2": 0.772, "excess_volume_A": 0.11, "work_of_separation_J_m2": 5.85, "roomiest_hole_radius_A": 2.06, "roomiest_hole_radius_in_the_bulk_A": 1.89, "repeat_in_coincidence_cells": 1, "found_by": "A search of 1,768 trials on interatomic potentials, ranked by the learned PET-MAD, varied the grains' slide, the boundary's number of atoms and its repeat, at the crystal's composition. r²SCAN relaxed the lowest candidates, and this is the lowest of those that ended soundly, or the simplest that ties with it."}, "in_the_perfect_crystal": [{"form": "in place of Ru", "r²SCAN": {"site_without_the_guest": {"neighbours": "12 Ru at a mean 2.67 Å", "Voronoi_volume_A3": 13.5}, "guest_to_neighbours_A": {"Ru": [2.63, 2.63, 2.63, 2.63, 2.63, 2.63, 2.69, 2.69, 2.69, 2.69, 2.69, 2.7]}, "guest_Voronoi_volume_A3": 13.3, "largest_move_of_the_host_A": 0.02, "guest_Bader_charge_e": 0.01}}], "at_the_boundary": [{"form": "in place of Ru, 1.3 Å from the plane", "such_places_per_nm2": 9.0, "r²SCAN": {"site_without_the_guest": {"neighbours": "11 Ru at a mean 2.65 Å", "Voronoi_volume_A3": 13.8}, "guest_to_neighbours_A": {"Ru": [2.49, 2.55, 2.59, 2.6, 2.62, 2.62, 2.7, 2.7, 2.72, 2.72, 2.77]}, "guest_Voronoi_volume_A3": 13.6, "largest_move_of_the_host_A": 0.04, "guest_Bader_charge_e": 0.0, "segregation_energy_eV": -0.45}}, {"form": "in place of Ru, on the plane (the tightest site)", "such_places_per_nm2": 4.5, "r²SCAN": {"site_without_the_guest": {"neighbours": "12 Ru at a mean 2.67 Å", "Voronoi_volume_A3": 13.4}, "guest_to_neighbours_A": {"Ru": [2.59, 2.59, 2.63, 2.64, 2.64, 2.64, 2.67, 2.67, 2.67, 2.67, 2.74, 2.75]}, "guest_Voronoi_volume_A3": 13.3, "largest_move_of_the_host_A": 0.04, "guest_Bader_charge_e": 0.0, "segregation_energy_eV": -0.44}}, {"form": "in place of Ru, 2.3 Å from the plane", "such_places_per_nm2": 9.0, "r²SCAN": {"site_without_the_guest": {"neighbours": "12 Ru at a mean 2.69 Å", "Voronoi_volume_A3": 13.7}, "guest_to_neighbours_A": {"Ru": [2.59, 2.64, 2.64, 2.67, 2.67, 2.68, 2.7, 2.71, 2.71, 2.71, 2.74, 2.74]}, "guest_Voronoi_volume_A3": 13.6, "largest_move_of_the_host_A": 0.03, "guest_Bader_charge_e": 0.01, "segregation_energy_eV": -0.08}}, {"form": "in place of Ru, on the plane (the roomiest site)", "such_places_per_nm2": 4.5, "r²SCAN": {"site_without_the_guest": {"neighbours": "12 Ru at a mean 2.73 Å", "Voronoi_volume_A3": 14.6}, "guest_to_neighbours_A": {"Ru": [2.71, 2.71, 2.71, 2.72, 2.72, 2.72, 2.72, 2.72, 2.72, 2.72, 2.75, 2.75]}, "guest_Voronoi_volume_A3": 14.5, "largest_move_of_the_host_A": 0.02, "guest_Bader_charge_e": 0.03, "segregation_energy_eV": -0.04}}, {"form": "in place of Ru, 2.6 Å from the plane", "such_places_per_nm2": 9.0, "r²SCAN": {"site_without_the_guest": {"neighbours": "12 Ru at a mean 2.67 Å", "Voronoi_volume_A3": 13.5}, "guest_to_neighbours_A": {"Ru": [2.57, 2.57, 2.6, 2.6, 2.6, 2.62, 2.7, 2.71, 2.73, 2.73, 2.76, 2.76]}, "guest_Voronoi_volume_A3": 13.3, "largest_move_of_the_host_A": 0.05, "guest_Bader_charge_e": 0.01, "segregation_energy_eV": -0.03}}, {"form": "in place of Ru, 3.6 Å from the plane", "such_places_per_nm2": 9.0, "r²SCAN": {"site_without_the_guest": {"neighbours": "12 Ru at a mean 2.68 Å", "Voronoi_volume_A3": 13.6}, "guest_to_neighbours_A": {"Ru": [2.6, 2.63, 2.63, 2.64, 2.64, 2.64, 2.71, 2.71, 2.71, 2.71, 2.73, 2.74]}, "guest_Voronoi_volume_A3": 13.5, "largest_move_of_the_host_A": 0.03, "guest_Bader_charge_e": 0.01, "segregation_energy_eV": -0.02}}], "lowest_form": {"segregation_energy_eV": {"r²SCAN": -0.45, "PBEsol": -0.45, "RPBE": -0.41}, "agreement": "The methods agree on the sign. In r²SCAN, PBEsol and RPBE the boundary binds the guest. They span 0.04 eV, or 9% of the largest."}, "cohesion": {"method": "The cell is parted at the weakest cut that was found for the clean boundary (others may be as weak) by 13 Å of vacuum, with a dipole correction, and relaxed. The change in the work of separation is the guest's energy on the faces less that in its lowest form at the boundary (Rice and Wang's measure), so a positive one strengthens it and a negative one embrittles it. This is ideal brittle parting, with no plasticity, and it matters only as far as the guest gathers there. r²SCAN relaxed 3 of the potential's forms on the faces.", "lab_check": "This sort passed its lab check, of the sign of a guest's effect on cohesion in metals. Most of those measurements are loose, and the size of the change is unchecked.", "doubts": ["Some of these results are doubtful; see the notes after them."], "with_the_guest_in_its_lowest_form_on_or_just_under_either_face": {"form": "in place of Ru, 0.3 Å beneath the outermost plane of a face", "r²SCAN": {"site_without_the_guest": {"neighbours": "7 Ru at a mean 2.61 Å"}, "guest_to_neighbours_A": {"Ru": [2.47, 2.47, 2.54, 2.54, 2.65, 2.7, 2.7]}, "largest_move_of_the_host_A": 0.03, "guest_Bader_charge_e": -0.02, "change_in_work_function_eV": 0.02, "segregation_energy_eV": -0.78}, "change_in_work_of_separation_eV_per_guest": {"r²SCAN": -0.34, "PBEsol": -0.4, "RPBE": -0.38}, "at_this_coverage": {"r²SCAN": {"J_m2": -0.08, "percent_of_the_clean_work": -1.4}}, "agreement": "The methods agree on the sign. In r²SCAN, PBEsol and RPBE it lowers the work of separation of the boundary. They span 0.06 eV, or 15% of the largest."}, "with_the_guest_left_where_that_cut_finds_it": {"form": "in place of Ru, in the outermost plane of a face", "r²SCAN": {"site_without_the_guest": {"neighbours": "7 Ru at a mean 2.60 Å"}, "guest_to_neighbours_A": {"Ru": [2.44, 2.56, 2.57, 2.57, 2.57, 2.7, 2.7]}, "largest_move_of_the_host_A": 0.04, "guest_Bader_charge_e": -0.02, "change_in_work_function_eV": 0.02, "segregation_energy_eV": -0.65}, "change_in_work_of_separation_eV_per_guest": {"r²SCAN": -0.2, "PBEsol": -0.27, "RPBE": -0.25}, "at_this_coverage": {"r²SCAN": {"J_m2": -0.05, "percent_of_the_clean_work": -0.8}}, "agreement": "The methods agree on the sign. In r²SCAN, PBEsol and RPBE it lowers the work of this parting, which isn't the easiest. They span 0.07 eV, or 26% of the largest."}, "notes_on_the_results": {"doubts": ["In r²SCAN, on the faces, the cell without the guest is magnetic, which may be an artefact."]}}, "structure": {"about": "The lowest form at the boundary, relaxed in r²SCAN, in Å, from the guest outwards. The boundary is normal to z.", "cell": [[8.112, 0.0, 0.0], [4.056, 8.217, 0.0], [0.0, 0.0, 26.949]], "atoms": "Ni 0.00 0.00 0.00; Ru 0.00 0.01 2.49; Ru 0.00 -0.24 -2.54; Ru 1.34 1.76 -1.35; Ru -1.35 1.76 -1.35; Ru 1.35 -1.99 -1.05; Ru -1.35 -1.99 -1.05; Ru 1.34 1.97 1.26; Ru -1.35 1.96 1.26; Ru 2.72 0.01 0.02; Ru -2.72 0.01 0.02; Ru 0.00 -2.45 1.28; Ru 2.71 0.01 2.52; Ru -2.71 0.01 2.52; Ru 2.70 -0.25 -2.56; Ru -2.70 -0.25 -2.56; Ru 0.00 3.81 -0.06; Ru 2.70 -2.46 1.27; Ru -2.71 -2.46 1.27; Ru 0.00 2.20 -3.54; Ru 1.35 -2.00 3.59; Ru -1.35 -2.00 3.58; Ru 1.35 1.75 3.88; Ru -1.35 1.75 3.88; Ru 1.35 -2.25 -3.72; Ru -1.35 -2.25 -3.72; Ru 0.00 3.80 2.59; Ru 4.05 1.77 -1.34; Ru 0.00 -4.01 -2.30; Ru -4.06 -2.00 -1.05; Ru 2.70 3.82 -0.06; Ru 4.06 1.99 1.27; Ru 1.35 0.19 -4.76; Ru -1.35 0.19 -4.76; Ru 2.70 2.20 -3.54; Ru -2.70 2.20 -3.54; Ru 0.00 -0.26 5.08; Ru 2.70 3.81 2.59; Ru -2.70 -4.00 -2.30; Ru -4.06 -2.01 3.59; Ru 2.70 -0.26 5.11; Ru -2.71 -0.26 5.11; Ru 4.05 1.76 3.89; Ru -4.06 -2.25 -3.72; Ru 0.00 -1.81 -5.97; Ru 4.05 0.19 -4.75; Ru 0.00 -4.02 4.84; Ru 0.00 2.19 6.08; Ru 0.00 1.97 -6.17; Ru 1.35 3.98 -4.95; Ru -1.36 3.98 -4.95; Ru 5.40 3.82 -0.06; Ru 1.35 -2.26 6.26; Ru -1.35 -2.26 6.26; Ru 2.70 -1.80 -5.97; Ru -2.70 -1.80 -5.97; Ru -2.71 -4.02 4.84; Ru 2.70 2.19 6.08; Ru -2.70 2.19 6.08; Ru 2.70 1.97 -6.16; Ru -2.71 1.97 -6.16; Ru 5.41 3.81 2.59; Ru -5.42 -4.00 -2.30; Ru 1.35 0.18 7.29; Ru -1.35 0.18 7.29; Ru 1.35 -0.03 -7.38; Ru -1.36 -0.03 -7.38; Ru 4.05 3.97 -4.95; Ru -4.06 -2.26 6.27; Ru 1.35 -3.80 -7.20; Ru -1.35 -3.80 -7.20; Ru -5.41 -4.02 4.84; Ru 4.06 0.18 7.30; Ru -4.06 -0.03 -7.38; Ru 1.35 3.97 7.49; Ru -1.35 3.97 7.49; Ru 0.00 -1.81 8.51; Ru 1.35 2.42 -8.36; Ru -1.35 2.42 -8.36; Ru 0.00 -2.04 -8.63; Ru 0.00 1.97 8.71; Ru -4.06 -3.80 -7.19; Ru 2.70 -1.81 8.51; Ru -2.71 -1.81 8.51; Ru 2.70 -2.04 -8.63; Ru -2.71 -2.04 -8.63; Ru 2.70 1.97 8.71; Ru -2.71 1.97 8.71; Ru 4.05 3.97 7.49; Ru 0.00 0.40 -9.58; Ru 4.05 2.42 -8.36; Ru 2.70 0.40 -9.58; Ru -2.71 0.40 -9.58; Ru 1.35 -0.04 9.92; Ru -1.35 -0.04 9.92; Ru 1.35 -3.80 9.74; Ru -1.35 -3.80 9.74; Ru -4.06 -0.04 9.92; Ru 1.35 -4.06 -9.88; Ru -1.36 -4.06 -9.88; Ru 1.35 -1.66 -10.87; Ru -1.35 -1.66 -10.87; Ru -4.06 -3.80 9.74; Ru 1.35 2.15 -10.95; Ru -1.35 2.15 -10.95; Ru 1.35 2.42 10.90; Ru -1.35 2.42 10.90; Ru 0.00 -2.04 11.17; Ru -4.06 -4.06 -9.88; Ru 2.70 -2.04 11.17; Ru -2.71 -2.04 11.17; Ru -4.06 -1.66 -10.87; Ru 4.05 2.15 -10.95; Ru 4.05 2.42 10.90; Ru 0.00 0.40 12.12; Ru 0.00 0.18 -12.20; Ru 2.70 0.40 12.12; Ru -2.71 0.40 12.12; Ru 2.70 0.18 -12.20; Ru -2.71 0.18 -12.20; Ru 0.00 -3.59 -12.20; Ru -2.71 -3.59 -12.20; Ru 1.35 -4.06 12.42; Ru -1.36 -4.06 12.42; Ru 1.35 -1.66 13.41; Ru -1.35 -1.66 13.41; Ru -4.06 -4.06 12.42; Ru 1.35 2.15 -13.46; Ru -1.35 2.15 -13.46; Ru -5.41 -3.59 -12.20; Ru -4.06 -1.66 13.41; Ru 4.05 2.15 -13.46"}, "run_times": ["relaxations with the learned potential PET-MAD, which propose the guest's sites, 3 runs (96 to 132 atoms): 127 to 163 s each on 16 vCPUs (AMD EPYC).", "r²SCAN relaxation, 5 runs (96 to 132 atoms): 82 to 1,043 s each on 8 vCPUs (AMD EPYC, Intel Xeon).", "r²SCAN single point, with a search for lower electronic states, in the DFT code (96 atoms): 746 s on 8 vCPUs (AMD EPYC).", "r²SCAN single point, with a search for lower electronic states, in the DFT code, 4 runs (96 to 132 atoms): 28 to 386 s each on one H100.", "PBEsol stresses of the perfect crystal, for its lattice, in the DFT code (2 atoms): 13 s on 16 vCPUs (AMD EPYC).", "PBEsol single point, with a search for lower electronic states, in the DFT code, 2 runs (96 atoms): 368 to 406 s each on 8 vCPUs (AMD EPYC).", "RPBE stresses of the perfect crystal, for its lattice, in the DFT code (2 atoms): 13 s on 16 vCPUs (AMD EPYC).", "RPBE single point, with a search for lower electronic states, in the DFT code, 2 runs (96 atoms): 480 to 486 s each on 8 vCPUs (AMD EPYC).", "r²SCAN relaxation, 10 runs (132 to 133 atoms): 414 to 5,071 s each on 16 vCPUs (AMD EPYC, Intel Xeon).", "r²SCAN single point, with a search for lower electronic states, in the DFT code (132 atoms): 1,006 s on 16 vCPUs (Intel Xeon).", "r²SCAN single point, with a search for lower electronic states, in the DFT code, 6 runs (132 atoms): 425 to 635 s each on 32 vCPUs (AMD EPYC, Intel Xeon).", "PBEsol single point, with a search for lower electronic states, in the DFT code, 5 runs (132 atoms): 28 to 39 s each on one H100.", "RPBE single point, with a search for lower electronic states, in the DFT code, 5 runs (132 atoms): 27 to 58 s each on one H100.", "r²SCAN relaxation, 2 runs (132 atoms): 14 to 24 s each on one H100."]}